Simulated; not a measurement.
{"property": "how strain changes a point defect's energies", "host": "silicon", "formula": "Si", "defect": "an interstitial Na", "symbol": "Na_i", "method": "Plane-wave PAW DFT, in a supercell of 256 sites with one k-point away from Γ, Gaussian smearing of 0.01 eV and no symmetry, at 0 K and without vibrations, dispersion or spin–orbit coupling. Each charge starts from its own lowest site, structure and spin, which a search of many sites, rebonded shapes and random moves had found in r²SCAN and HSE06, without strain and with an older build. HSE06 relaxed the atoms to 0.005 eV/Å without strain, and to 0.01 at each strain of the series. DD-r²SCAN and r²SCAN each moved the atoms again, without strain. Each method has its own lattice and elastic constants, and its cutoff's middle is 390 eV in HSE06, 450 eV in DD-r²SCAN and 450 eV in r²SCAN. DD-r²SCAN is a dielectric-dependent global hybrid on r²SCAN, whose 8.5% of exact exchange is the inverse of r²SCAN's optical permittivity. G₀W₀ gives only the slope of the host's gap, on r²SCAN's orbitals and lattice and among 6×6×6 k-points, and warned that its gap or screening isn't converged. Each relaxed cell was searched for lower electronic states. A strained one starts from the unstrained structure and magnetic order, so another form may come lower under strain. Dipoles come from the stress less the perfect supercell's, averaged over the defect's own symmetry. Charged formation energies have Kumagai and Oba's correction, with r²SCAN's static permittivity and its slope in the strain. Their dipoles take the band edge's own slope, in place of the program's estimated offset.", "known_error": "Against measurements, and as a share of their mean size, HSE06 missed the volumes of 12 dopants in Si, Ge, GaAs and diamond by 20% on average, the pressure shifts of 16 levels in Si, Ge, GaAs and InP by 19%, and the traceless dipoles of 6 defects in Si and diamond by 26%, with every clear sign right. Most of those levels' shifts are largely the band's own. No other host was checked, and so no oxide or nitride.", "definitions": "Strain and stress are positive in tension. The conventional cell's a lies along x and its b in the plane of x and y, and tensors are listed as xx, yy, zz, yz, xz and xy. The elastic dipole is minus the formation energy's slope in the strain, with the atoms' chemical potentials fixed. The relaxation volume is that energy's slope in the pressure, where 1 Å³ is 6.24 meV/GPa. It's the crystal's change of volume at a fixed number of sites. An atom's listed neighbours are only its nearest, and may leave out bonds that are over about a tenth longer. A charged defect's values depend on where its electrons go, and have the Fermi level tied to the valence band's top unless they name the conduction band. Where a strain splits either edge, dipoles and slopes take its mean, while the series takes the highest valence state and the lowest conduction one. Under biaxial strain the crystal is a film on the named plane with a free face, and under uniaxial stress a bar along the named direction with free sides, both by linear elasticity.", "notes": [], "host_crystal": {"space_group": "Fd-3m", "a_b_c_Å": {"HSE06": [5.439, 5.439, 5.439], "DD-r²SCAN": [5.438, 5.438, 5.438], "r²SCAN": [5.444, 5.444, 5.444]}, "volume_per_atom_Å3": {"HSE06": 20.11, "DD-r²SCAN": 20.1, "r²SCAN": 20.17}, "bulk_modulus_GPa": {"HSE06": 98, "DD-r²SCAN": 99, "r²SCAN": 97}, "elastic_constants_in_HSE06_GPa": {"C11": 169, "C12": 63, "C44": 81}, "band_gap_eV": {"HSE06": 1.14, "DD-r²SCAN": 1.13, "r²SCAN": 0.77}, "gap_under_pressure_meV_per_GPa": {"HSE06": -17.8, "DD-r²SCAN": -17.0, "r²SCAN": -17.7, "G₀W₀": -15.4}, "dipole_to_add_per_unit_charge_for_the_conduction_band_in_HSE06_eV": [-1.7, -1.7, -1.7, 0.0, 0.0, 0.0]}, "states": [{"charge": 1, "net_spin_μB": 0, "structure_in_HSE06": {"point_group_within_0.04_Å": "-43m", "in_words": "One Na lies between the sites, with 4 Si at 2.50 Å and 6 Si at 2.77 to 2.78 Å.", "nearest_atoms_Å": ["Na 0.00 0.00 0.00", "Si -1.45 1.44 -1.45", "Si -1.45 -1.44 1.44", "Si 1.45 1.44 1.45", "Si 1.45 -1.45 -1.45", "Si -2.78 0.00 0.00", "Si 0.00 2.77 0.00", "Si 0.00 0.00 2.77", "Si 0.00 0.00 -2.77", "Si 0.00 -2.77 0.00", "Si 2.77 0.00 0.00"]}, "Bader_charges_and_volumes_in_HSE06": "Na +0.76 e and 6.6 Å³", "elastic_dipole_eV": {"HSE06": [8.9, 8.9, 8.9, 0.0, 0.0, 0.0], "DD-r²SCAN": [9.0, 9.0, 9.0, 0.0, 0.0, 0.0], "r²SCAN": [9.0, 9.0, 9.0, 0.0, 0.0, 0.0]}, "relaxation_volume_Å3": {"HSE06": 14.5, "DD-r²SCAN": 14.6, "r²SCAN": 14.9}, "relaxation_volume_with_the_Fermi_level_at_the_conduction_band_Å3": {"HSE06": 11.7, "DD-r²SCAN": 11.9, "r²SCAN": 12.1}, "slopes_of_the_formation_energy": {"meV_per_%_of_biaxial_strain": {"(0 0 1)": {"HSE06": -112, "DD-r²SCAN": -114, "r²SCAN": -114}}, "meV_per_%_of_strain_under_uniaxial_stress": {"[1 1 0]": {"HSE06": -52, "DD-r²SCAN": -54, "r²SCAN": -54}}}}], "agreement_of_the_methods": "Each of the defect's volumes and slopes has 3 methods. Of the 4 that aren't close to zero, they agree on every sign, and their range is a median 2% of the largest size.", "series_in_HSE06": {"hydrostatic_pressure": {"volume_change_%": [-1.5, 0.0, 1.5], "pressure_GPa": [1.52, 0.0, -1.42], "band_gap_eV": [1.109, 1.136, 1.162], "charge_+1": {"change_in_formation_energy_meV": [136, 0, -131], "the_same_at_the_conduction_band_meV": [109, 0, -105], "mean_distance_from_Na_to_its_10_nearest_Si_Å": [2.653, 2.666, 2.679]}}, "biaxial_strain_on_(0 0 1)": {"strain_%": [-2.0, -1.0, 0.0, 1.0, 2.0], "stress_GPa": [-3.92, -1.9, 0.0, 1.8, 3.49], "volume_change_per_unit_strain": 1.26, "band_gap_eV": [0.89, 1.015, 1.136, 0.965, 0.799], "rise_of_the_valence_top_beyond_its_mean_slope_meV": [97, 46, 0, 86, 169], "what_spin–orbit_coupling_would_add_to_that_rise_meV": [0, 0, 0, -14, -16], "charge_+1": {"change_in_formation_energy_meV": [332, 160, 0, -23, -43], "the_same_at_the_conduction_band_meV": [86, 39, 0, -194, -380], "mean_distance_from_Na_to_its_10_nearest_Si_Å": [2.644, 2.655, 2.666, 2.677, 2.689]}}, "uniaxial_stress_along_[1 1 0]": {"strain_%": [-1.0, 0.0, 1.0], "stress_GPa": [-1.76, 0.0, 1.7], "volume_change_per_unit_strain": 0.59, "band_gap_eV": [1.027, 1.136, 1.048], "rise_of_the_valence_top_beyond_its_mean_slope_meV": [74, 0, 40], "what_spin–orbit_coupling_would_add_to_that_rise_meV": [-13, 0, -5], "charge_+1": {"change_in_formation_energy_meV": [127, 0, -12], "the_same_at_the_conduction_band_meV": [18, 0, -100], "mean_distance_from_Na_to_its_10_nearest_Si_Å": [2.661, 2.666, 2.671]}}}, "run_times": ["HSE06 relaxation and search for lower states of the perfect supercell, in the DFT code (256 atoms): 30 s on one H200.", "HSE06 relaxation and search for lower states, in the DFT code (257 atoms): 45 s on one H200.", "HSE06 relaxations and searches for lower states under strain of the perfect supercell, in the DFT code, 2 runs (256 atoms): 59 to 105 s each on one H100.", "HSE06 relaxations and searches for lower states under strain of the perfect supercell, in the DFT code (256 atoms): 61 s on one H200.", "HSE06 relaxations and searches for lower states under strain, in the DFT code (257 atoms): 252 s on one H200.", "DD-r²SCAN relaxation and search for lower states of the perfect supercell, in the DFT code (256 atoms): 47 s on one H200.", "DD-r²SCAN relaxation and search for lower states, in the DFT code (257 atoms): 46 s on one H200.", "r²SCAN relaxation and search for lower states of the perfect supercell, in the DFT code (256 atoms): 158 s on 16 vCPUs (AMD EPYC).", "r²SCAN relaxation and search for lower states, in the DFT code (257 atoms): 111 s on 16 vCPUs (AMD EPYC)."]}